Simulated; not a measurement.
{"material": "P-6m2 TaN(10-10) on P2₁/c SrBiO₃(010)", "family": "metals on semiconductors and insulators", "design": {"substrate": "SrBiO3", "film": "TaN P-6m2", "fit": 1}, "method": "One abrupt interface between two stoichiometric slabs in vacuum, at 0 K, with the film strained to the substrate. Indices are on the axes of each space group's standard setting. Each crystal was relaxed beforehand in r²SCAN+rVV10 in VASP. The learned potential PET-MAD ranked its faces and endings, and with D3 chose the arrangement, and but for magnetic metals and some other magnets set the film's thinning and inner displacements and each slab's far face, which DFT holds as they are. r²SCAN+rVV10 in our DFT code (PAW, 480 eV, dipole correction) relaxed up to 6 Å on each side of the interface, and the same atoms of each slab alone, for up to three pairs of endings. The values are those of the pair with the highest work of separation less the cost of its two cuts, which is the potential's less what the bare slabs gain in DFT. Band edges are those of the unstrained bulk crystals in HSE06, plus any spin–orbit shift from r²SCAN in VASP, lined up by the atoms' potentials in each slab's middle, and followed to the interface along any field there.", "check_against_measurements": {"summary": "The barriers were compared with published measurements on 249 pairs, whatever face was measured and with a pair's two barriers related by its measured gap, and were 0.45 eV off for electrons and 0.53 for holes (root mean square), with the largest misses on wide gaps. Their differences between two substrates under one metal beat predicting none, though for electrons only narrowly without the gaps of over 5 eV, but those between two metals on one substrate didn't: they were 0.44 eV off against 0.38, though 70% of those measured at 0.2 eV or more had the right sign. The works were compared with those of 62 pairs, mostly from liquid drops on ceramics or glass and then raised by 28% (the median by which the solid metals' calculated surface energies exceed their liquids' measured surface tensions), and were 0.76 J/m² too high on average, most of all on nitrides, SiC and diamond, and their differences were worse than predicting none (1.04 against 0.54 J/m²). The dipole is unchecked. Where two metals' barriers were calculated to differ by 0.65 eV or more, the measured difference was typically a third of that, so a ranking of metals is the calculation's, and may not hold in real contacts. The 25 electron barriers that were calculated at 0.6 eV or less, with 1.5 eV or more for holes, were 0.5 eV too low on average. About a fifth of the library was added after this comparison: most of its magnets, ordered alloys and semimetals, every crystal of over 24 atoms, and those with Pr, Nd or a noble gas. Eleven electron barriers with those metals, seven of them Cr's, were then 0.77 eV off, or 0.43 without Cr on BN, which was 2.2 eV too low. Three more were stopped unfinished.", "properties": {"electron barrier": {"bar": "missed, with an error in a change of substrate of 0.63 eV, against a bar of 0.40 and 1.31 for predicting no change", "least_change_taken_as_resolved": "0.65 eV"}, "hole barrier": {"bar": "missed, with an error in a change of substrate of 0.80 eV, against a bar of 0.40 and 1.71 for predicting no change", "least_change_taken_as_resolved": "0.8 eV"}}, "failed": {"a barrier's change between two metals on one substrate": "an error of 0.44 eV, against a bar of 0.40 and 0.38 for predicting no change", "work of separation": "an error in a change of 1.04 J/m², against a bar of 0.45 and 0.54 for predicting no change"}}, "known_limit": "Against measurements of liquid metals on crystals with a gap, this method's works of separation did worse than predicting no change. They are those of ideal, clean faces, and can be many times the measured ones, above all on diamond, SiC and nitrides.", "warnings": ["Spin–orbit coupling may close or invert SrBiO₃'s gap, which these edges don't allow for, so they may be out by a few tenths of an eV.", "Nothing tests how far the two crystals would react in time, or whether this interface could be grown. Other faces, endings or oxygen contents can give very different values."], "caution": "Some of these results are doubtful; see the notes after them.", "substrate": {"formula": "SrBiO3", "space_group": "P2_1/c", "lattice_lengths_A": [5.937, 6.121, 10.35], "face": "(010)", "cells_in_the_ending": 1, "outer_planes_before_relaxing": "O, O at 0.6 Å, SrO at 1.6 Å, Bi₂O at 2.0 Å (the cut goes through a plane of O₂, and leaves it partly filled, with O)", "on_the_relaxed_bare_face": "each element's outermost atom lies at a depth of 0.0 Å for O, 0.8 Å for Sr and 1.3 Å for Bi", "hse06_gap_eV": 1.09, "r2scan_rvv10_gap_without_spin_orbit_coupling_eV": 0.68, "spin_orbit_coupling_included": true, "bare_ionisation_energy_eV": 5.34, "bare_electron_affinity_eV": 4.25}, "film": {"formula": "TaN", "space_group": "P-6m2", "lattice_lengths_A": [2.931, 2.931, 2.881], "face": "(10-10)", "cells_in_the_ending": 1, "outer_planes_before_relaxing": "N, Ta at 0.8 Å, N at 2.5 Å", "on_the_relaxed_bare_face": "each element's outermost atom lies at a depth of 0.0 Å for N and 0.6 Å for Ta", "note": "The lattice lengths are the unstrained crystal's, and the bare levels the strained film's.", "bare_work_function_eV": 5.45}, "fit": "6 cells of TaN(10-10) on 1 of SrBiO₃(010), with [1-210] along [100], in 50.3 Å² and 140 atoms; the film is strained by +1.3% and −1.9% in the plane and +0.1% along its normal", "values": {"electron_barrier_eV": -0.21, "hole_barrier_eV": 1.3, "work_of_separation_J_per_m2": 2.1, "shortest_distance_across_A": 1.8, "interface_dipole_eV": 1.4}, "standard_errors": {"work_of_separation_J_per_m2": 0.07, "electron_barrier_eV": 0.24, "hole_barrier_eV": 0.24, "interface_dipole_eV": 0.22, "shortest_distance_across_A": 0.01}, "definitions": {"electron_barrier_eV": "The substrate's conduction edge less the Fermi level.", "hole_barrier_eV": "The Fermi level less the substrate's valence edge.", "work_of_separation_J_per_m2": "The energy to part the interface into two relaxed slabs, with the film still strained.", "shortest_distance_across_A": "The shortest distance between an atom of the substrate and one of the film.", "interface_dipole_eV": "How far joining raises the film's levels against the substrate's, from where a common vacuum level puts them.", "standard_errors": "Rough allowances for tied endings, a field in a slab, charge in r²SCAN's bands or a semimetal's gap on the k-mesh. They aren't statistical, and leave out the method's own error."}, "search": ["the learned potential PET-MAD, with D3's dispersion, relaxed 32 placings of 2 pairs of endings, and has a work of separation of 2.19 J/m² for this one", "SrBiO₃ ends, before relaxing and in one cell of its face, in O, O at 0.6 Å, SrO at 1.6 Å, Bi₂O at 2.0 Å (the cut goes through a plane of O₂, and leaves it partly filled, with O)", "TaN ends, before relaxing and in one cell of its face, in N, Ta at 0.8 Å, N at 2.5 Å"], "other_endings": ["in the same DFT with SrBiO₃ ending in O₂, SrO at 1.0 Å, Bi₂O at 1.4 Å, Sr at 1.6 Å, which ranks 0.12 J/m² behind: electron barrier 0.03 eV, hole barrier 1.06 eV, dipole +1.26 eV and work of separation 1.96 J/m², with a bare ionisation energy of 5.26 eV for SrBiO₃ and Ta–O nearest across (its joined cell's furthest atom, of Ta, moved 1.14 Å; less sure, for charge in r²SCAN's own bands and the start of a reaction or of mixing)", "another pair of endings ties with the first, in this ranking or in the potential's alone, so its values could have come first"], "bonding": "shortest distance across 1.80 Å (Ta–O, the film's atom first); contacts within 1.17 times their covalent radii and 0.7 Å of both atoms' shortest: Ta–O 4.0 per nm² at 1.80–1.81 Å", "structure": {"cell_A": [[5.937, 0.0, 0.0], [-0.0, 8.479, 0.0], [0.0, 0.0, 50.4]], "symbols": "O O Sr O Bi Bi O Sr O O O O Sr O Bi Bi O Sr O O O O Sr O Bi Bi O Sr O O O O Sr O Bi Bi O Sr O O O O Sr O Bi Bi O Sr O O O O Sr O Bi Bi O Sr O O O O Sr O Bi Bi O Sr O O O O Sr O Bi Bi O Sr O O Ta N Ta N Ta N Ta N Ta N Ta N Ta N Ta N Ta N Ta N Ta N Ta N Ta N Ta N Ta N Ta N Ta N Ta N Ta N Ta N Ta N Ta N Ta N Ta N Ta N Ta N Ta N Ta N Ta N Ta N", "substrate_atoms": 80, "positions_from_the_learned_potential_A": [[4.6, 4.27, 6.68], [1.9, 3.98, 6.97], [3.13, 6.04, 7.47], [5.72, 2.25, 8.49], [0.16, 0.11, 7.92], [0.2, 4.25, 7.96], [0.58, 6.33, 8.16], [3.34, 2.41, 8.02], [4.07, 8.33, 8.22], [4.12, 4.81, 9.33], [0.83, 0.13, 9.92], [1.09, 4.11, 9.95], [5.89, 6.33, 10.68], [3.36, 2.26, 10.62], [2.95, 4.3, 10.98], [2.85, 0.01, 10.95], [2.37, 6.31, 11.31], [5.91, 2.18, 11.13], [4.69, 4.68, 12.12], [4.83, 7.99, 12.25], [1.86, 3.75, 12.7], [1.72, 0.44, 12.84], [3.05, 6.37, 13.7], [5.32, 2.02, 13.75], [0.0, 0.0, 14.01], [5.94, 4.24, 14.01], [0.62, 6.46, 14.26], [2.89, 2.11, 14.32], [4.22, 8.04, 15.18], [4.08, 4.73, 15.31], [1.11, 0.49, 15.76], [1.25, 3.8, 15.9], [5.86, 6.35, 16.76], [3.58, 2.22, 16.81], [2.97, 4.24, 17.07], [2.97, 0.0, 17.07], [2.35, 6.26, 17.32], [0.08, 2.13, 17.38], [4.69, 4.68, 18.24], [4.83, 7.99, 18.37], [1.86, 3.75, 18.82], [1.72, 0.44, 18.96], [3.05, 6.37, 19.82], [5.32, 2.02, 19.87], [0.0, 0.0, 20.13], [5.94, 4.24, 20.13], [0.62, 6.46, 20.38], [2.89, 2.11, 20.44], [4.22, 8.04, 21.3], [4.08, 4.73, 21.43], [1.11, 0.49, 21.88], [1.25, 3.8, 22.02], [5.86, 6.35, 22.88], [3.58, 2.22, 22.93], [2.97, 4.24, 23.19], [2.97, 0.0, 23.19], [2.35, 6.26, 23.44], [0.08, 2.13, 23.5], [4.69, 4.68, 24.36], [4.83, 7.99, 24.49], [1.86, 3.75, 24.94], [1.72, 0.44, 25.08], [2.96, 6.36, 26.0], [5.28, 2.04, 25.9], [5.91, 0.04, 26.19], [5.83, 4.22, 26.18], [0.4, 6.48, 26.38], [2.93, 2.15, 26.57], [4.18, 8.18, 27.38], [3.94, 4.5, 27.38], [1.0, 0.59, 27.99], [1.0, 3.93, 28.88], [5.92, 6.28, 28.82], [3.62, 2.28, 29.08], [3.0, 4.36, 29.33], [2.82, 8.36, 29.1], [2.38, 6.4, 28.47], [5.87, 1.98, 29.79], [4.39, 7.32, 30.59], [1.17, 7.5, 30.66], [1.29, 1.72, 43.72], [5.75, 3.13, 42.88], [5.74, 1.72, 41.19], [4.26, 3.13, 40.34], [1.29, 1.72, 38.66], [5.75, 3.14, 37.81], [5.75, 1.71, 36.12], [4.26, 3.13, 35.29], [4.26, 1.68, 33.56], [5.75, 3.12, 32.89], [4.26, 1.72, 43.72], [2.78, 3.13, 42.88], [2.78, 1.72, 41.19], [1.29, 3.13, 40.34], [4.26, 1.72, 38.66], [2.78, 3.14, 37.81], [2.78, 1.71, 36.12], [1.29, 3.13, 35.29], [1.3, 1.69, 33.56], [2.77, 3.13, 32.93], [1.29, 4.55, 43.72], [5.75, 5.96, 42.88], [5.74, 4.55, 41.19], [4.26, 5.96, 40.34], [1.29, 4.55, 38.66], [5.75, 5.96, 37.81], [5.75, 4.56, 36.11], [4.26, 5.93, 35.33], [4.26, 4.58, 33.55], [5.75, 5.92, 32.76], [4.26, 4.55, 43.72], [2.78, 5.96, 42.88], [2.78, 4.55, 41.19], [1.29, 5.96, 40.34], [4.26, 4.55, 38.66], [2.78, 5.96, 37.81], [2.78, 4.56, 36.11], [1.3, 5.93, 35.33], [1.3, 4.58, 33.55], [2.78, 5.94, 32.74], [1.29, 7.38, 43.72], [5.75, 0.31, 42.88], [5.74, 7.37, 41.19], [4.26, 0.31, 40.34], [1.29, 7.37, 38.66], [5.75, 0.31, 37.81], [5.75, 7.38, 36.08], [4.26, 0.34, 35.34], [4.28, 7.36, 32.4], [5.74, 0.36, 32.75], [4.26, 7.38, 43.72], [2.78, 0.31, 42.88], [2.78, 7.37, 41.19], [1.29, 0.31, 40.34], [4.26, 7.37, 38.66], [2.78, 0.31, 37.81], [2.78, 7.37, 36.08], [1.29, 0.34, 35.33], [1.29, 7.39, 32.45], [2.79, 0.34, 32.73]], "relaxed_positions_A": [[4.6, 4.27, 6.68], [1.9, 3.98, 6.97], [3.13, 6.04, 7.47], [5.72, 2.25, 8.49], [0.16, 0.11, 7.92], [0.2, 4.25, 7.96], [0.58, 6.33, 8.16], [3.34, 2.41, 8.02], [4.07, 8.33, 8.22], [4.12, 4.81, 9.33], [0.83, 0.13, 9.92], [1.09, 4.11, 9.95], [5.89, 6.33, 10.68], [3.36, 2.26, 10.62], [2.95, 4.3, 10.98], [2.85, 0.01, 10.95], [2.37, 6.31, 11.31], [5.91, 2.18, 11.13], [4.69, 4.68, 12.12], [4.83, 7.99, 12.25], [1.86, 3.75, 12.7], [1.72, 0.44, 12.84], [3.05, 6.37, 13.7], [5.32, 2.02, 13.75], [0.0, 0.0, 14.01], [5.94, 4.24, 14.01], [0.62, 6.46, 14.26], [2.89, 2.11, 14.32], [4.22, 8.04, 15.18], [4.08, 4.73, 15.31], [1.11, 0.49, 15.76], [1.25, 3.8, 15.9], [5.86, 6.35, 16.76], [3.58, 2.22, 16.81], [2.97, 4.24, 17.07], [2.97, 0.0, 17.07], [2.35, 6.26, 17.32], [0.08, 2.13, 17.38], [4.69, 4.68, 18.24], [4.83, 7.99, 18.37], [1.86, 3.75, 18.82], [1.72, 0.44, 18.96], [3.05, 6.37, 19.82], [5.32, 2.02, 19.87], [0.0, 0.0, 20.13], [5.94, 4.24, 20.13], [0.62, 6.46, 20.38], [2.89, 2.11, 20.44], [4.22, 8.04, 21.3], [4.08, 4.73, 21.43], [1.11, 0.49, 21.88], [1.25, 3.8, 22.02], [5.86, 6.35, 22.88], [3.58, 2.22, 22.93], [2.97, 4.24, 23.19], [2.97, 0.0, 23.19], [2.35, 6.26, 23.44], [0.08, 2.13, 23.5], [4.69, 4.68, 24.36], [4.83, 7.99, 24.49], [1.86, 3.75, 24.94], [1.72, 0.44, 25.08], [2.95, 6.37, 26.01], [5.27, 2.05, 25.88], [5.9, 0.05, 26.2], [5.82, 4.21, 26.19], [0.39, 6.47, 26.39], [2.92, 2.15, 26.59], [4.16, 8.22, 27.38], [3.95, 4.5, 27.37], [1.01, 0.61, 27.99], [1.01, 3.92, 28.9], [5.93, 6.27, 28.84], [3.63, 2.29, 29.08], [3.02, 4.36, 29.34], [2.82, 8.36, 29.11], [2.39, 6.41, 28.45], [5.87, 1.97, 29.81], [4.38, 7.3, 30.58], [1.18, 7.47, 30.66], [1.29, 1.71, 43.71], [5.74, 3.12, 42.88], [5.74, 1.71, 41.19], [4.26, 3.12, 40.34], [1.29, 1.71, 38.65], [5.75, 3.12, 37.81], [5.74, 1.71, 36.13], [4.26, 3.12, 35.29], [4.26, 1.68, 33.59], [5.75, 3.12, 32.91], [4.26, 1.71, 43.71], [2.78, 3.12, 42.88], [2.77, 1.71, 41.19], [1.29, 3.12, 40.34], [4.26, 1.71, 38.65], [2.78, 3.12, 37.81], [2.78, 1.71, 36.13], [1.29, 3.12, 35.29], [1.3, 1.69, 33.59], [2.77, 3.13, 32.95], [1.29, 4.54, 43.71], [5.74, 5.95, 42.88], [5.74, 4.53, 41.19], [4.26, 5.95, 40.34], [1.29, 4.54, 38.65], [5.75, 5.95, 37.81], [5.74, 4.54, 36.13], [4.26, 5.92, 35.34], [4.26, 4.57, 33.59], [5.74, 5.94, 32.8], [4.26, 4.54, 43.71], [2.78, 5.95, 42.88], [2.77, 4.53, 41.19], [1.29, 5.95, 40.34], [4.26, 4.54, 38.65], [2.78, 5.95, 37.81], [2.78, 4.54, 36.13], [1.29, 5.92, 35.34], [1.3, 4.57, 33.59], [2.78, 5.94, 32.77], [1.29, 7.36, 43.71], [5.74, 0.29, 42.88], [5.74, 7.36, 41.19], [4.26, 0.29, 40.34], [1.29, 7.36, 38.65], [5.75, 0.3, 37.81], [5.74, 7.36, 36.08], [4.26, 0.32, 35.33], [4.27, 7.35, 32.39], [5.73, 0.35, 32.76], [4.26, 7.36, 43.71], [2.78, 0.29, 42.88], [2.77, 7.36, 41.19], [1.29, 0.29, 40.34], [4.26, 7.36, 38.65], [2.78, 0.3, 37.81], [2.78, 7.36, 36.08], [1.29, 0.32, 35.33], [1.29, 7.39, 32.45], [2.79, 0.33, 32.76]], "largest_force_eV_per_A": 0.055}, "notes_on_the_results": {"warnings": ["SrBiO₃'s bare levels, and so the dipole, are those of its partly filled plane, and may be far from a real surface's. So may the line-up, where the crystals hardly bond.", "The Fermi level has reached r²SCAN's own conduction band, whose carriers hold it back, so the barriers are less sure. The edges are read just behind the relaxed atoms.", "A negative barrier's size isn't reliable, since the edges were corrected after the charge had settled, and the k-mesh misses the band's extremum. It means that there is little or no barrier, and that the other is about the gap.", "The joined cell has rearranged, moving an atom of O in SrBiO₃ by 1.6 Å, and another search could end elsewhere."]}, "run_times": ["structure search with the learned potential PET-MAD and D3 (140 atoms): 387 s on 16 vCPUs (AMD EPYC).", "r²SCAN+rVV10 potentials and edges of a bulk crystal in our DFT code (20 atoms): 9 s on 16 vCPUs (AMD EPYC).", "HSE06 band edges of a bulk crystal in our DFT code (20 atoms): 9 s on 60 vCPUs (AMD EPYC).", "r²SCAN+rVV10 relaxation of a slab in our DFT code, 5 runs (60 to 140 atoms): 65 to 695 s each on 16 vCPUs (AMD EPYC, Intel Xeon).", "r²SCAN+rVV10 single point of a slab in our DFT code, 5 runs (60 to 140 atoms): 58 to 375 s each on 16 vCPUs (AMD EPYC, Intel Xeon)."]}